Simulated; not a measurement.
{"formula": "Rb2ZrTeS2", "space_group": "Cmcm", "property": "band gap", "method": {"name": "HSE06, without phonons or spin–orbit coupling, but for the values that name the coupling", "program": "dft", "known_error": "In our tests on 150 semiconductors to which it gave 1 to 4 eV, HSE06 missed the measured gap by 0.3 eV on average, and was up to about 1 eV too narrow in ionic ones."}, "notes": ["The change that spin–orbit coupling makes to the gap is from HSE06 made self-consistent with it.", "In our tests on 16 gaps under 4 eV, HSE06 with the coupling was 0.2 eV narrower than measured on average, and it can be 1 eV narrower in an ionic crystal.", "Coordinates of k are in the reciprocal axes of the conventional cell."], "values": {"band_gap_eV": 1.96, "gap_type": "direct", "valence_top_at": "zone-boundary point k = (1, 0, 0)", "conduction_bottom_at": "zone-boundary point k = (1, 0, 0)", "least_direct_gap_eV": 1.96, "band_gap_with_spin_orbit_eV": 1.91, "least_direct_gap_with_spin_orbit_eV": 1.91}, "structure": {"cell": {"a": 12.032, "b": 9.574, "c": 6.841}, "sites": [["Rb", "8g", 0.1669, 0.1841, 0.25], ["Zr", "4c", 0, 0.5727, 0.25], ["Te", "4c", 0, 0.8563, 0.25], ["S", "8e", 0.3576, 0, 0]], "relaxed_in": "r²SCAN+rVV10", "starting_structure": "a guess, made by putting other elements into another crystal's structure, and relaxing or resizing it with learned potentials"}, "ground_state": {"method": "r²SCAN+rVV10", "program": "dft", "energy_above_hull_meV_per_atom": 0, "band_gap_eV": 1.51, "band_gap_with_spin_orbit_eV": 1.47, "magnetic_order": "none"}, "run_times": {"this_property": ["HSE06 single point with band energies, 2 runs (12 atoms): 16 s (3×3×3 k-mesh, bands at 1 k-point) and 34 s (36 k-points, bands at 2 k-points) on 16 vCPUs (Intel Xeon).", "HSE06+SOC single point with band energies (12 atoms, 3×3×3 k-mesh, bands at 1 k-point): 54 s on 32 vCPUs (Intel Xeon).", "Together these used 42 vCPU-minutes."]}}